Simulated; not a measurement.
{"formula": "Ti5ZnBi3", "space_group": "P6_3/mcm", "property": "plasma frequency and Fermi velocity", "method": {"name": "r²SCAN", "program": "The DFT code and BoltzTraP2 26.3.1", "known_error": "In our tests on 28 metals, its plasma frequencies missed the measured ones by 13% in the median and were mostly too high, most of all in the magnets Fe and FeSn, at 1.7 and 2.6 times the measured."}, "notes": ["BoltzTraP2 interpolated the bands from 2400 irreducible k-points. The sums over the Fermi surface are at 300 K, without spin–orbit coupling. The plasma frequency is Drude's, unscreened. All electrons are taken to have one mean free path λ, which isn't calculated. Correlations that make electrons heavier are left out."], "structure": {"cell": {"a": 8.368, "c": 5.612}, "sites": [["Ti", "4d", "1/3", "2/3", 0], ["Ti", "6g", 0.2665, 0, 0.25], ["Zn", "2b", 0, 0, 0], ["Bi", "6g", 0.6165, 0, 0.25]], "relaxed_in": "r²SCAN", "starting_structure": "a guess, made by putting other elements into another crystal's structure, and relaxing or resizing it with learned potentials"}, "values": {"plasma_frequency_eV": 2.2, "rms_fermi_velocity_1e5_m_per_s": 2.7, "resistivity_times_mean_free_path_1e-16_ohm_m2": 28.7, "lowest_plasma_frequency_eV": 2.12, "highest_plasma_frequency_eV": 2.24, "resistivity_times_mean_free_path_along_best_axis_1e-16_ohm_m2": 28.0, "resistivity_times_mean_free_path_along_worst_axis_1e-16_ohm_m2": 30.3}, "ground_state": {"method": "r²SCAN", "program": "dft", "energy_above_hull_meV_per_atom": 15, "magnetic_order": "none"}, "notes_on_the_results": {"notes": ["The plasma frequency is 2.24 eV in the ab plane and 2.12 along c, with a root mean square of 2.20. On their own k-mesh, these sums have 0.48 states per eV and atom at the Fermi level.", "The resistivity times λ is 28.0 × 10⁻¹⁶ Ω m² in the ab plane and 30.3 along c, with a harmonic mean of 28.7."]}, "run_times": {"this_property": ["r²SCAN single point with band energies, 12 runs (18 atoms, 175 k-points): from 10 s (bands at 35 k-points) to 1.7 min (bands at 1,200 k-points) on 16 vCPUs (AMD EPYC), summing to 9.1 min.", "BoltzTraP2, band interpolation and Boltzmann transport, 6 runs (18 atoms, 11 bands): from 3 s (35 irreducible k-points) to 52 s (2,400 irreducible k-points) on 4 vCPUs (Intel Xeon), summing to 75 s.", "Together these used 2.5 vCPU-hours."]}}